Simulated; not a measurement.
{"formula": "K2NiVS4", "space_group": "Fddd", "property": "effective masses", "method": {"name": "r²SCAN without spin–orbit coupling or phonons, as the bare bands' conductivity masses, averaged over each edge's carriers at 300 K", "program": "The DFT code and BoltzTraP2 26.3.1"}, "notes": ["A carrier's mass is the harmonic mean over directions.", "The distance to the next band is the least at one k-point, among the states within 0.1 eV of the edge.", "The masses are averaged over magnetic domains.", "A density-of-states mass is that of one band with both spins which would hold as many carriers.", "The moments are held in their order, which a real crystal may have lost at 300 K. Another order, even of nearly the same energy, can halve or double a heavy mass.", "Values are capped at 50 mₑ. A heavier mass is only rough, and the interpolation's noise can make it far too light.", "Coordinates of k are in the reciprocal axes of the conventional cell.", "The remaining notes are on the crystal's structure and ground state.", "r²SCAN's large moments can open a gap in a chalcogenide or pnictide of Fe, Co or Ni that is really a metal, as FeSe is, though a real gap may also be over twice as wide.", "r²SCAN can choose the wrong magnetic order, or give one to a crystal that really has none."], "caution": "Some of these results are doubtful; see the notes after them.", "values": {"electron_mass_mₑ": 26, "electron_masses_by_direction_mₑ": {"along a": 10, "along b": "over 50", "along c": "over 50"}, "electron_density_of_states_mass_mₑ": 13, "effective_density_of_conduction_states_at_300_K_per_cm3": 1.1e+21, "conduction_bottom_at": "zone-boundary point k = (0, 1, 1)", "distance_to_the_next_conduction_band_of_its_spin_eV": 0.0, "distance_to_the_conduction_bottom_of_the_other_spin_eV": 0.66, "hole_mass_mₑ": 4.0, "hole_masses_by_direction_mₑ": {"along a": 1.7, "along b": 7.4, "along c": 20}, "hole_density_of_states_mass_mₑ": 4.0, "effective_density_of_valence_states_at_300_K_per_cm3": 2e+20, "valence_top_at": "zone-boundary point k = (0.5, 0.5, 0.5)", "distance_to_the_next_valence_band_of_its_spin_eV": 0.0, "distance_to_the_valence_top_of_the_other_spin_eV": 0.32}, "structure": {"origin_choice": 2, "cell": {"a": 5.375, "b": 12.843, "c": 22.831}, "sites": [["K", "16g", 0.125, 0.125, 0.4466], ["Ni", "8a", 0.125, 0.125, 0.125], ["V", "8b", 0.125, 0.125, 0.625], ["S", "32h", 0.114, 0.2786, 0.9291]], "relaxed_in": "r²SCAN", "starting_structure": "a guess, made by putting other elements into another crystal's structure, and relaxing or resizing it with learned potentials"}, "ground_state": {"method": "r²SCAN", "program": "dft", "energy_above_hull_meV_per_atom": 0, "magnetic_order": "ferromagnetic", "kind_of_order_is_decided_in_this_method": false}, "notes_on_the_results": {"notes": ["Electrons, whose edge lies at the zone-boundary point k = (0, 1, 1): 10.3 mₑ along a, 76 along b and 160 along c, with a harmonic mean of 25.7. Their density-of-states mass, that of one band with both spins which would hold as many carriers as all their valleys do, is 12.7 mₑ. At the edge's own wavevector, the next band of its spin lies 0.02 eV higher. Among the states within 0.1 eV of the edge, that vertical distance falls to zero. The other spin's edge lies about 0.66 eV higher.", "HSE06 puts the conduction bottom at zone-boundary point k = (0, 0, 1), so the electrons' masses may differ from these.", "The gap of these bands, 0.44 eV, is well under HSE06's, 1.95, but HSE06 can overstate the gaps of such compounds, so either may be the nearer.", "The real crystal may be a metal, without these band edges.", "The remaining notes are on the crystal's structure and ground state.", "The magnetic order is undecided, since the lowest states are too close to rank with confidence.", "A distortion to a lower symmetry shifts atoms by up to 0.05 Å, which is averaged out in the structure that is given."], "on_the_method": {"known_error": "We have no test on magnets or on bands as narrow as its electrons' and holes', whose masses depend strongly on the functional, and whose real carriers often hop as small polarons."}}, "run_times": {"this_property": ["r²SCAN single point with band energies, 5 runs (16 atoms, 120 k-points, spin-polarised): from 42 s (bands at 27 k-points) to 70 s (bands at 320 k-points) on 16 vCPUs (Intel Xeon), summing to 5.0 min.", "BoltzTraP2, band interpolation and Boltzmann transport (16 atoms, 8 bands, 370 irreducible k-points): 8 s on 4 vCPUs (AMD EPYC).", "Together these used 81 vCPU-minutes."]}}